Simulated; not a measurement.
{"material": "I4₁/amd HfSiO₄(100) on P-3m1 Pr₂O₃(0001)", "family": "junctions of semiconductors and insulators", "design": {"substrate": "Pr2O3", "film": "HfSiO4", "fit": 1}, "method": "One abrupt interface between two stoichiometric slabs in vacuum, at 0 K, with the film strained to the substrate. Indices are on the axes of each space group's standard setting. Each crystal was relaxed beforehand in r²SCAN+rVV10 in VASP. The learned potential PET-MAD ranked its faces and endings, and with D3 chose the arrangement, and but for magnetic metals and some other magnets set the film's thinning and inner displacements and each slab's far face, which DFT holds as they are. r²SCAN+rVV10 in our DFT code (PAW, 480 eV, dipole correction) relaxed up to 6 Å on each side of the interface, and the same atoms of each slab alone, for up to three pairs of endings. The values are those of the pair with the highest work of separation less the cost of its two cuts, which is the potential's less what the bare slabs gain in DFT. Band edges are those of the unstrained bulk crystals in HSE06, plus any spin–orbit shift from r²SCAN in VASP, lined up by the atoms' potentials in each slab's middle, and followed to the interface along any field there.", "check_against_measurements": {"summary": "The valence offsets were compared with published measurements on 103 pairs, whatever face was measured, and the conduction offsets on 40, many of them derived from measured gaps. They were 0.91 and 0.93 eV off (root mean square). Half of the valence offsets were within 0.38 eV, but 19 missed by over 1 eV, and the worst by 3.9 eV. Sorted afterwards, those with a face that is said to be made neutral by a partly filled plane, or with a warning of a field, did no better than predicting no change, and those with a gap of over 6 eV were about 1.2 eV off. The work and the dipole are unchecked. About a fifth of the library was added after this comparison: most of its magnets, ordered alloys and semimetals, every crystal of over 24 atoms, and those with Pr, Nd or a noble gas.", "properties": {"valence offset": {"bar": "missed, with a mean error in a change of 0.92 eV, against a bar of 0.35 and 1.76 for predicting no change", "least_change_taken_as_resolved": "0.95 eV"}, "conduction offset": {"bar": "missed, with a mean error in a change of 0.70 eV, against a bar of 0.35 and 1.42 for predicting no change", "least_change_taken_as_resolved": "0.95 eV"}}}, "warnings": ["The 4f electrons of Pr are held in the core, as for a trivalent atom, by pslibrary's PAW files with an added f projector that was set by agreement with VASP.", "In real Pr₂O₃, 4f levels can lie inside this gap, which may then be narrower by over 1 eV, with a higher valence edge, and neither code has them.", "Nothing tests how far the two crystals would react in time, or whether this interface could be grown. Other faces, endings or oxygen contents can give very different values."], "caution": "Some of these results are doubtful; see the notes after them.", "substrate": {"formula": "Pr2O3", "space_group": "P-3m1", "lattice_lengths_A": [3.882, 3.882, 6.031], "face": "(0001)", "cells_in_the_ending": 1, "outer_planes_before_relaxing": "O, Pr at 0.6 Å, O at 2.1 Å", "on_the_relaxed_bare_face": "each element's outermost atom lies at a depth of 0.0 Å for O and 0.6 Å for Pr", "hse06_gap_eV": 5.2, "r2scan_rvv10_gap_without_spin_orbit_coupling_eV": 4.14, "spin_orbit_coupling_included": true, "bare_ionisation_energy_eV": 6.63, "bare_electron_affinity_eV": 1.43}, "film": {"formula": "HfSiO4", "space_group": "I4_1/amd", "lattice_lengths_A": [6.557, 6.557, 5.963], "face": "(100)", "cells_in_the_ending": 1, "outer_planes_before_relaxing": "O₂, Hf₂Si₂O₄ at 1.2 Å, O₂ at 2.4 Å", "on_the_relaxed_bare_face": "each element's outermost atom lies at a depth of 0.0 Å for O, 1.1 Å for Si and 1.2 Å for Hf", "note": "The lattice lengths are the unstrained crystal's, and the bare levels the strained film's.", "hse06_gap_eV": 7.29, "r2scan_rvv10_gap_without_spin_orbit_coupling_eV": 6.06, "spin_orbit_coupling_included": true, "bare_ionisation_energy_eV": 9.19, "bare_electron_affinity_eV": 1.9}, "fit": "2 cells of HfSiO₄(100) on 6 of Pr₂O₃(0001), with [010] along [1-100], in 78.3 Å² and 234 atoms; the film is strained by +2.5% and −2.4% in the plane and +0.5% along its normal", "values": {"valence_offset_eV": -1.16, "conduction_offset_eV": 0.93, "work_of_separation_J_per_m2": 1.95, "shortest_distance_across_A": 2.01, "interface_dipole_eV": 1.4, "alignment": "straddling (type I), with the lower conduction edge in Pr₂O₃ and the higher valence edge in Pr₂O₃"}, "standard_errors": {}, "definitions": {"valence_offset_eV": "The film's valence edge less the substrate's.", "conduction_offset_eV": "The film's conduction edge less the substrate's.", "work_of_separation_J_per_m2": "The energy to part the interface into two relaxed slabs, with the film still strained.", "shortest_distance_across_A": "The shortest distance between an atom of the substrate and one of the film.", "interface_dipole_eV": "How far joining raises the film's levels against the substrate's, from where a common vacuum level puts them."}, "search": ["the learned potential PET-MAD, with D3's dispersion, relaxed 32 placings, and has a work of separation of 1.98 J/m² for this one", "Pr₂O₃ ends, before relaxing and in one cell of its face, in O, Pr at 0.6 Å, O at 2.1 Å", "HfSiO₄ ends, before relaxing and in one cell of its face, in O₂, Hf₂Si₂O₄ at 1.2 Å, O₂ at 2.4 Å", "the potential has no spin, and was given La in place of Pr"], "other_endings": [], "bonding": "shortest distance across 2.01 Å (Hf–O, the film's atom first); contacts within 1.17 times their covalent radii and 0.7 Å of both atoms' shortest: Hf–O 5.1 per nm² at 2.01–2.10 Å, O–Pr 14.0 per nm² at 2.53–3.11 Å", "structure": {"cell_A": [[0.0, 6.723, 0.0], [-11.645, 0.0, 0.0], [0.0, 0.0, 50.4]], "symbols": "O Pr O Pr O O Pr O Pr O O Pr O Pr O O Pr O Pr O O Pr O Pr O O Pr O Pr O O Pr O Pr O O Pr O Pr O O Pr O Pr O O Pr O Pr O O Pr O Pr O O Pr O Pr O O Pr O Pr O O Pr O Pr O O Pr O Pr O O Pr O Pr O O Pr O Pr O O Pr O Pr O O O Hf Hf Si Si O O O O O O O O Hf Hf Si Si O O O O O O O O Hf Hf Si Si O O O O O O O O Hf Hf Si Si O O O O O O O O Hf Hf Si Si O O O O O O O O Hf Hf Si Si O O O O O O O O Hf Hf Si Si O O O O O O O O Hf Hf Si Si O O O O O O O O Hf Hf Si Si O O O O O O O O Hf Hf Si Si O O O O O O O O Hf Hf Si Si O O O O O O O O Hf Hf Si Si O O O O O O", "substrate_atoms": 90, "positions_from_the_learned_potential_A": [[-7.76, 2.24, 6.78], [-5.82, 1.12, 7.44], [-7.76, 0.01, 8.99], [-7.77, 2.24, 10.5], [-5.82, 1.12, 11.19], [-7.76, 2.24, 12.98], [-5.82, 1.12, 13.63], [-7.76, 0.0, 15.12], [-7.76, 2.24, 16.6], [-5.82, 1.12, 17.25], [-7.82, 2.22, 19.11], [-5.81, 1.14, 19.79], [-7.39, 6.46, 21.34], [-7.92, 2.5, 22.68], [-7.83, 0.61, 24.02], [-9.71, 5.6, 6.78], [-7.77, 4.48, 7.44], [-9.7, 3.37, 8.99], [-9.71, 5.6, 10.5], [-7.76, 4.48, 11.19], [-9.7, 5.6, 12.98], [-7.76, 4.48, 13.63], [-9.7, 3.36, 15.12], [-9.7, 5.6, 16.6], [-7.76, 4.48, 17.25], [-9.71, 5.61, 19.03], [-7.75, 4.52, 19.76], [-9.56, 4.05, 21.51], [-9.52, 5.91, 22.95], [-7.56, 4.44, 23.92], [-3.88, 2.24, 6.78], [-1.94, 1.12, 7.44], [-3.88, 0.01, 8.99], [-3.88, 2.24, 10.5], [-1.94, 1.12, 11.19], [-3.88, 2.24, 12.98], [-1.94, 1.12, 13.63], [-3.88, 0.0, 15.12], [-3.88, 2.24, 16.6], [-1.94, 1.12, 17.25], [-3.87, 2.26, 19.02], [-1.94, 1.15, 19.76], [-3.82, 0.7, 21.5], [-3.74, 2.54, 22.93], [-2.03, 1.07, 23.95], [-5.82, 5.6, 6.78], [-3.88, 4.48, 7.44], [-5.82, 3.37, 8.99], [-5.82, 5.6, 10.5], [-3.88, 4.48, 11.19], [-5.82, 5.6, 12.98], [-3.88, 4.48, 13.63], [-5.82, 3.36, 15.12], [-5.82, 5.6, 16.6], [-3.88, 4.48, 17.25], [-5.77, 5.59, 19.05], [-3.92, 4.44, 19.72], [-6.1, 3.03, 21.34], [-5.87, 5.86, 23.03], [-4.01, 4.72, 22.13], [-0.0, 2.24, 6.78], [-9.71, 1.12, 7.44], [-11.64, 0.01, 8.99], [-0.0, 2.24, 10.5], [-9.7, 1.12, 11.19], [0.0, 2.24, 12.98], [-9.7, 1.12, 13.63], [0.0, 0.0, 15.12], [0.0, 2.24, 16.6], [-9.7, 1.12, 17.25], [-11.61, 2.24, 19.06], [-9.73, 1.08, 19.71], [-0.32, 6.42, 21.38], [-0.1, 2.36, 23.04], [-9.83, 1.34, 22.06], [-1.94, 5.6, 6.78], [-0.0, 4.48, 7.44], [-1.94, 3.37, 8.99], [-1.94, 5.6, 10.5], [-11.64, 4.48, 11.19], [-1.94, 5.6, 12.98], [0.0, 4.48, 13.63], [-1.94, 3.36, 15.12], [-1.94, 5.6, 16.6], [0.0, 4.48, 17.25], [-1.99, 5.57, 19.12], [-11.63, 4.49, 19.81], [-1.6, 3.06, 21.34], [-2.09, 5.83, 22.71], [-1.7, 3.95, 23.99], [-1.38, 4.17, 43.62], [-2.39, 0.81, 43.62], [-9.84, 0.81, 42.37], [-11.4, 4.17, 42.37], [-8.4, 4.17, 42.55], [-1.19, 0.81, 42.55], [-9.52, 2.96, 42.56], [-0.08, 2.01, 42.55], [-9.52, 5.37, 42.55], [-0.08, 6.32, 42.55], [-2.16, 0.81, 41.2], [-1.62, 4.17, 41.2], [-10.28, 0.81, 40.34], [-10.96, 4.17, 40.34], [-1.17, 4.17, 39.13], [-8.42, 0.81, 39.13], [-11.36, 0.81, 39.12], [-9.88, 4.17, 39.13], [-0.75, 6.29, 39.13], [-8.85, 5.41, 39.13], [-0.75, 2.05, 39.13], [-8.85, 2.93, 39.13], [-10.93, 4.17, 37.9], [-10.31, 0.81, 37.9], [-1.58, 4.17, 37.06], [-2.2, 0.8, 37.06], [-9.89, 0.81, 35.83], [-11.35, 4.17, 35.83], [-8.45, 4.17, 35.83], [-1.15, 0.81, 35.83], [-9.48, 2.92, 35.83], [-0.12, 2.05, 35.83], [-9.48, 5.41, 35.83], [-0.12, 6.29, 35.83], [-2.2, 0.81, 34.61], [-1.57, 4.17, 34.6], [-10.31, 0.81, 33.76], [-10.93, 4.17, 33.76], [-1.15, 4.17, 32.54], [-8.44, 0.81, 32.54], [-11.36, 0.81, 32.54], [-9.88, 4.17, 32.54], [-0.75, 6.29, 32.54], [-8.85, 5.42, 32.54], [-0.75, 2.05, 32.53], [-8.85, 2.92, 32.53], [-10.93, 4.17, 31.31], [-10.31, 0.81, 31.31], [-1.58, 4.17, 30.47], [-2.2, 0.8, 30.47], [-9.88, 0.8, 29.26], [-11.36, 4.17, 29.25], [-8.46, 4.16, 29.24], [-1.14, 0.8, 29.25], [-9.5, 2.93, 29.23], [-0.11, 2.04, 29.24], [-9.5, 5.4, 29.23], [-0.11, 6.29, 29.24], [-2.19, 0.81, 28.02], [-1.58, 4.18, 28.02], [-10.29, 0.78, 27.19], [-10.95, 4.14, 27.13], [-1.17, 4.16, 25.94], [-8.43, 0.79, 25.95], [-11.36, 0.77, 26.0], [-9.9, 4.15, 25.92], [-0.78, 6.28, 25.94], [-8.88, 5.41, 25.98], [-0.71, 2.05, 25.99], [-8.85, 2.91, 25.86], [-10.86, 4.19, 24.61], [-10.39, 0.79, 24.71], [-7.2, 4.17, 43.62], [-8.22, 0.81, 43.62], [-4.02, 0.81, 42.37], [-5.58, 4.17, 42.37], [-2.58, 4.17, 42.55], [-7.02, 0.81, 42.55], [-3.7, 2.96, 42.56], [-5.9, 2.01, 42.55], [-3.7, 5.37, 42.55], [-5.9, 6.32, 42.55], [-7.98, 0.81, 41.2], [-7.44, 4.17, 41.2], [-4.46, 0.81, 40.34], [-5.14, 4.17, 40.34], [-7.0, 4.17, 39.13], [-2.6, 0.81, 39.13], [-5.54, 0.81, 39.12], [-4.06, 4.17, 39.13], [-6.57, 6.29, 39.13], [-3.03, 5.41, 39.13], [-6.57, 2.05, 39.13], [-3.02, 2.93, 39.13], [-5.11, 4.17, 37.9], [-4.49, 0.81, 37.9], [-7.4, 4.17, 37.06], [-8.02, 0.8, 37.06], [-4.07, 0.81, 35.83], [-5.53, 4.17, 35.83], [-2.63, 4.17, 35.83], [-6.97, 0.81, 35.83], [-3.66, 2.92, 35.83], [-5.94, 2.05, 35.83], [-3.66, 5.41, 35.83], [-5.94, 6.29, 35.83], [-8.02, 0.81, 34.61], [-7.4, 4.17, 34.6], [-4.49, 0.81, 33.76], [-5.11, 4.17, 33.76], [-6.98, 4.17, 32.54], [-2.62, 0.81, 32.54], [-5.54, 0.81, 32.54], [-4.06, 4.17, 32.54], [-6.57, 6.29, 32.54], [-3.03, 5.42, 32.54], [-6.57, 2.05, 32.53], [-3.03, 2.92, 32.53], [-5.11, 4.17, 31.31], [-4.49, 0.81, 31.31], [-7.4, 4.17, 30.47], [-8.02, 0.8, 30.47], [-4.06, 0.81, 29.25], [-5.54, 4.17, 29.26], [-2.63, 4.17, 29.25], [-6.96, 0.81, 29.25], [-3.67, 2.93, 29.23], [-5.92, 2.05, 29.23], [-3.67, 5.41, 29.24], [-5.92, 6.3, 29.23], [-8.02, 0.8, 28.03], [-7.41, 4.16, 28.02], [-4.45, 0.83, 27.14], [-5.13, 4.2, 27.17], [-6.99, 4.17, 25.93], [-2.61, 0.83, 25.94], [-5.53, 0.83, 25.95], [-4.09, 4.18, 25.95], [-6.52, 6.26, 25.98], [-3.06, 5.44, 25.85], [-6.58, 2.06, 25.97], [-3.06, 2.92, 25.99], [-5.11, 4.08, 24.7], [-4.58, 0.8, 24.63]], "relaxed_positions_A": [[-7.76, 2.24, 6.78], [-5.82, 1.12, 7.44], [-7.76, 0.01, 8.99], [-7.77, 2.24, 10.5], [-5.82, 1.12, 11.19], [-7.76, 2.24, 12.98], [-5.82, 1.12, 13.63], [-7.76, 0.0, 15.12], [-7.76, 2.24, 16.6], [-5.82, 1.12, 17.25], [-7.81, 2.23, 19.13], [-5.8, 1.12, 19.75], [-7.42, 6.43, 21.31], [-7.93, 2.51, 22.57], [-7.78, 0.65, 23.95], [-9.71, 5.6, 6.78], [-7.77, 4.48, 7.44], [-9.7, 3.37, 8.99], [-9.71, 5.6, 10.5], [-7.76, 4.48, 11.19], [-9.7, 5.6, 12.98], [-7.76, 4.48, 13.63], [-9.7, 3.36, 15.12], [-9.7, 5.6, 16.6], [-7.76, 4.48, 17.25], [-9.71, 5.61, 19.01], [-7.76, 4.53, 19.7], [-9.59, 4.02, 21.45], [-9.46, 5.92, 22.87], [-7.55, 4.44, 23.84], [-3.88, 2.24, 6.78], [-1.94, 1.12, 7.44], [-3.88, 0.01, 8.99], [-3.88, 2.24, 10.5], [-1.94, 1.12, 11.19], [-3.88, 2.24, 12.98], [-1.94, 1.12, 13.63], [-3.88, 0.0, 15.12], [-3.88, 2.24, 16.6], [-1.94, 1.12, 17.25], [-3.88, 2.25, 19.0], [-1.94, 1.16, 19.7], [-3.84, 0.66, 21.44], [-3.71, 2.55, 22.84], [-2.0, 1.06, 23.86], [-5.82, 5.6, 6.78], [-3.88, 4.48, 7.44], [-5.82, 3.37, 8.99], [-5.82, 5.6, 10.5], [-3.88, 4.48, 11.19], [-5.82, 5.6, 12.98], [-3.88, 4.48, 13.63], [-5.82, 3.36, 15.12], [-5.82, 5.6, 16.6], [-3.88, 4.48, 17.25], [-5.78, 5.58, 19.04], [-3.91, 4.43, 19.68], [-6.04, 2.97, 21.34], [-5.84, 5.86, 22.98], [-4.02, 4.72, 22.05], [-0.0, 2.24, 6.78], [-9.71, 1.12, 7.44], [-11.64, 0.01, 8.99], [-0.0, 2.24, 10.5], [-9.7, 1.12, 11.19], [0.0, 2.24, 12.98], [-9.7, 1.12, 13.63], [0.0, 0.0, 15.12], [0.0, 2.24, 16.6], [-9.7, 1.12, 17.25], [-11.61, 2.24, 19.05], [-9.74, 1.08, 19.67], [-0.3, 6.43, 21.34], [-0.09, 2.34, 22.98], [-9.84, 1.33, 22.0], [-1.94, 5.6, 6.78], [-0.0, 4.48, 7.44], [-1.94, 3.37, 8.99], [-1.94, 5.6, 10.5], [-11.64, 4.48, 11.19], [-1.94, 5.6, 12.98], [0.0, 4.48, 13.63], [-1.94, 3.36, 15.12], [-1.94, 5.6, 16.6], [0.0, 4.48, 17.25], [-1.99, 5.57, 19.13], [-11.63, 4.49, 19.77], [-1.64, 3.04, 21.3], [-2.1, 5.83, 22.61], [-1.7, 3.97, 23.92], [-1.36, 4.17, 43.54], [-2.38, 0.81, 43.54], [-9.83, 0.81, 42.29], [-11.38, 4.17, 42.29], [-8.39, 4.17, 42.47], [-1.18, 0.81, 42.47], [-9.51, 2.96, 42.48], [-0.06, 2.01, 42.48], [-9.5, 5.37, 42.47], [-0.06, 6.33, 42.47], [-2.14, 0.81, 41.12], [-1.6, 4.17, 41.12], [-10.26, 0.81, 40.26], [-10.95, 4.17, 40.26], [-1.16, 4.17, 39.06], [-8.41, 0.81, 39.06], [-11.34, 0.81, 39.05], [-9.87, 4.17, 39.05], [-0.73, 6.29, 39.05], [-8.83, 5.41, 39.05], [-0.73, 2.05, 39.05], [-8.83, 2.93, 39.05], [-10.92, 4.17, 37.82], [-10.29, 0.81, 37.82], [-1.56, 4.17, 36.98], [-2.18, 0.81, 36.98], [-9.87, 0.81, 35.75], [-11.34, 4.17, 35.75], [-8.43, 4.17, 35.75], [-1.13, 0.81, 35.75], [-9.46, 2.93, 35.75], [-0.1, 2.06, 35.75], [-9.46, 5.42, 35.75], [-0.1, 6.29, 35.75], [-2.18, 0.81, 34.53], [-1.56, 4.17, 34.53], [-10.29, 0.81, 33.68], [-10.92, 4.17, 33.68], [-1.14, 4.17, 32.46], [-8.43, 0.81, 32.46], [-11.35, 0.81, 32.46], [-9.86, 4.17, 32.46], [-0.73, 6.29, 32.46], [-8.84, 5.42, 32.46], [-0.73, 2.05, 32.46], [-8.83, 2.93, 32.46], [-10.92, 4.17, 31.23], [-10.29, 0.81, 31.23], [-1.56, 4.17, 30.39], [-2.18, 0.81, 30.39], [-9.86, 0.8, 29.17], [-11.34, 4.17, 29.15], [-8.44, 4.17, 29.16], [-1.12, 0.81, 29.16], [-9.48, 2.93, 29.15], [-0.09, 2.05, 29.17], [-9.48, 5.4, 29.16], [-0.09, 6.29, 29.16], [-2.18, 0.82, 27.94], [-1.56, 4.18, 27.94], [-10.28, 0.79, 27.11], [-10.93, 4.15, 27.05], [-1.15, 4.17, 25.84], [-8.41, 0.8, 25.86], [-11.34, 0.77, 25.92], [-9.88, 4.15, 25.83], [-0.76, 6.28, 25.89], [-8.87, 5.42, 25.89], [-0.69, 2.06, 25.89], [-8.83, 2.91, 25.8], [-10.83, 4.18, 24.52], [-10.37, 0.77, 24.63], [-7.19, 4.17, 43.54], [-8.2, 0.81, 43.54], [-4.0, 0.81, 42.29], [-5.56, 4.17, 42.29], [-2.56, 4.17, 42.47], [-7.0, 0.81, 42.47], [-3.68, 2.96, 42.48], [-5.88, 2.01, 42.48], [-3.68, 5.37, 42.47], [-5.88, 6.33, 42.47], [-7.96, 0.81, 41.12], [-7.42, 4.17, 41.12], [-4.44, 0.81, 40.26], [-5.13, 4.17, 40.26], [-6.98, 4.17, 39.06], [-2.58, 0.81, 39.06], [-5.52, 0.81, 39.05], [-4.05, 4.17, 39.05], [-6.56, 6.29, 39.05], [-3.01, 5.41, 39.05], [-6.56, 2.05, 39.05], [-3.01, 2.93, 39.05], [-5.1, 4.17, 37.82], [-4.47, 0.81, 37.82], [-7.38, 4.17, 36.98], [-8.0, 0.81, 36.98], [-4.05, 0.81, 35.75], [-5.51, 4.17, 35.75], [-2.61, 4.17, 35.75], [-6.95, 0.81, 35.75], [-3.64, 2.93, 35.75], [-5.92, 2.06, 35.75], [-3.64, 5.42, 35.75], [-5.92, 6.29, 35.75], [-8.01, 0.81, 34.53], [-7.38, 4.17, 34.53], [-4.47, 0.81, 33.68], [-5.09, 4.17, 33.68], [-6.96, 4.17, 32.46], [-2.6, 0.81, 32.46], [-5.52, 0.81, 32.46], [-4.04, 4.17, 32.46], [-6.55, 6.29, 32.46], [-3.01, 5.42, 32.46], [-6.55, 2.05, 32.46], [-3.01, 2.93, 32.46], [-5.1, 4.17, 31.23], [-4.47, 0.81, 31.23], [-7.38, 4.17, 30.39], [-8.0, 0.81, 30.39], [-4.04, 0.81, 29.16], [-5.52, 4.17, 29.16], [-2.62, 4.17, 29.16], [-6.94, 0.81, 29.17], [-3.66, 2.94, 29.16], [-5.91, 2.05, 29.16], [-3.65, 5.41, 29.16], [-5.9, 6.3, 29.16], [-8.01, 0.8, 27.95], [-7.38, 4.17, 27.94], [-4.43, 0.82, 27.06], [-5.11, 4.2, 27.1], [-6.98, 4.17, 25.84], [-2.59, 0.83, 25.85], [-5.52, 0.83, 25.87], [-4.07, 4.18, 25.88], [-6.5, 6.26, 25.9], [-3.04, 5.44, 25.79], [-6.56, 2.06, 25.92], [-3.04, 2.92, 25.91], [-5.09, 4.08, 24.62], [-4.57, 0.8, 24.54]], "largest_force_eV_per_A": 0.037}, "notes_on_the_results": {"warnings": ["In the slab of HfSiO₄, the elements' potentials have shifted from the bulk's by amounts that differ by 0.26 eV, and their mean places its edges.", "The joined cell has rearranged, moving an atom of O in Pr₂O₃ by 2.1 Å, and another search could end elsewhere."]}, "run_times": ["structure search with the learned potential PET-MAD and D3 (234 atoms): 647 s on 16 vCPUs (Intel Xeon).", "r²SCAN+rVV10 potentials and edges of a bulk crystal in our DFT code, 2 runs (5 to 12 atoms): 7 to 10 s each on 16 vCPUs (AMD EPYC, Intel Xeon).", "HSE06 band edges of a bulk crystal in our DFT code (5 atoms): 28 s on 16 vCPUs (Intel Xeon).", "HSE06 band edges of a bulk crystal in our DFT code (12 atoms): 29 s on 16 vCPUs (Intel Xeon).", "r²SCAN+rVV10 relaxation of a slab in our DFT code, 3 runs (90 to 234 atoms): 109 to 1,944 s each on 16 vCPUs (AMD EPYC).", "r²SCAN+rVV10 single point of a slab in our DFT code, 3 runs (90 to 234 atoms): 26 to 411 s each on 16 vCPUs (AMD EPYC)."]}